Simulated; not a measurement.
{"material": "Fm-3m SrS(100) on R-3m Tl₂O(0001)", "family": "junctions of semiconductors and insulators", "design": {"substrate": "Tl2O", "film": "SrS", "fit": 1}, "method": "One abrupt interface between two stoichiometric slabs in vacuum, at 0 K, with the film strained to the substrate. Indices are on the axes of each space group's standard setting. Each crystal was relaxed beforehand in r²SCAN+rVV10 in VASP. The learned potential PET-MAD ranked its faces and endings, and with D3 chose the arrangement, and but for magnetic metals and some other magnets set the film's thinning and inner displacements and each slab's far face, which DFT holds as they are. r²SCAN+rVV10 in our DFT code (PAW, 480 eV, dipole correction) relaxed up to 6 Å on each side of the interface, and the same atoms of each slab alone, for up to three pairs of endings. The values are those of the pair with the highest work of separation less the cost of its two cuts, which is the potential's less what the bare slabs gain in DFT. Band edges are those of the unstrained bulk crystals in HSE06, plus any spin–orbit shift from r²SCAN in VASP, lined up by the atoms' potentials in each slab's middle, and followed to the interface along any field there.", "check_against_measurements": {"summary": "The valence offsets were compared with published measurements on 103 pairs, whatever face was measured, and the conduction offsets on 40, many of them derived from measured gaps. They were 0.91 and 0.93 eV off (root mean square). Half of the valence offsets were within 0.38 eV, but 19 missed by over 1 eV, and the worst by 3.9 eV. Sorted afterwards, those with a face that is said to be made neutral by a partly filled plane, or with a warning of a field, did no better than predicting no change, and those with a gap of over 6 eV were about 1.2 eV off. The work and the dipole are unchecked. About a fifth of the library was added after this comparison: most of its magnets, ordered alloys and semimetals, every crystal of over 24 atoms, and those with Pr, Nd or a noble gas.", "properties": {"valence offset": {"bar": "missed, with a mean error in a change of 0.92 eV, against a bar of 0.35 and 1.76 for predicting no change", "least_change_taken_as_resolved": "0.95 eV"}, "conduction offset": {"bar": "missed, with a mean error in a change of 0.70 eV, against a bar of 0.35 and 1.42 for predicting no change", "least_change_taken_as_resolved": "0.95 eV"}}}, "known_limit": "Our DFT code often warns that a k-mesh, which is shifted off Γ, lacks the crystal's symmetry. For 107 bulk crystals with that warning, the HSE06 gaps were within 0.1 eV of VASP's. Its effect on the slabs is untested.", "warnings": ["Nothing tests how far the two crystals would react in time, or whether this interface could be grown. Other faces, endings or oxygen contents can give very different values."], "substrate": {"formula": "Tl2O", "space_group": "R-3m", "lattice_lengths_A": [3.512, 3.512, 38.201], "face": "(0001)", "cells_in_the_ending": 1, "outer_planes_before_relaxing": "Tl, O at 1.5 Å", "on_the_relaxed_bare_face": "each element's outermost atom lies at a depth of 0.0 Å for Tl and 1.5 Å for O", "hse06_gap_eV": 0.96, "r2scan_rvv10_gap_without_spin_orbit_coupling_eV": 0.79, "spin_orbit_coupling_included": true, "bare_ionisation_energy_eV": 5.12, "bare_electron_affinity_eV": 4.15}, "film": {"formula": "SrS", "space_group": "Fm-3m", "lattice_lengths_A": [6.025, 6.025, 6.025], "face": "(100)", "cells_in_the_ending": 1, "outer_planes_before_relaxing": "SrS, SrS at 3.0 Å", "on_the_relaxed_bare_face": "each element's outermost atom lies at a depth of 0.0 Å for S and 0.0 Å for Sr", "note": "The lattice lengths are the unstrained crystal's, and the bare levels the strained film's.", "hse06_gap_eV": 3.42, "r2scan_rvv10_gap_without_spin_orbit_coupling_eV": 2.86, "spin_orbit_coupling_included": true, "bare_ionisation_energy_eV": 5.07, "bare_electron_affinity_eV": 1.65}, "fit": "3 cells of SrS(100) on 5 of Tl₂O(0001), with [001] along [10-10], in 53.4 Å² and 96 atoms; the film is strained by +1.0% and −2.8% in the plane and +0.5% along its normal", "values": {"valence_offset_eV": -0.21, "conduction_offset_eV": 2.24, "work_of_separation_J_per_m2": 0.36, "shortest_distance_across_A": 3.66, "interface_dipole_eV": -0.25, "alignment": "straddling (type I), with the lower conduction edge in Tl₂O and the higher valence edge in Tl₂O"}, "standard_errors": {"interface_dipole_eV": 0.02}, "definitions": {"valence_offset_eV": "The film's valence edge less the substrate's.", "conduction_offset_eV": "The film's conduction edge less the substrate's.", "work_of_separation_J_per_m2": "The energy to part the interface into two relaxed slabs, with the film still strained.", "shortest_distance_across_A": "The shortest distance between an atom of the substrate and one of the film.", "interface_dipole_eV": "How far joining raises the film's levels against the substrate's, from where a common vacuum level puts them.", "standard_errors": "Rough allowances for tied endings, a field in a slab, charge in r²SCAN's bands or a semimetal's gap on the k-mesh. They aren't statistical, and leave out the method's own error."}, "search": ["the learned potential PET-MAD, with D3's dispersion, relaxed 32 placings of 2 pairs of endings, and has a work of separation of 0.38 J/m² for this one", "Tl₂O ends, before relaxing and in one cell of its face, in Tl, O at 1.5 Å", "SrS ends, before relaxing and in one cell of its face, in SrS, SrS at 3.0 Å"], "other_endings": ["in the same DFT with Tl₂O ending in another arrangement of the same planes, which ranks 0.01 J/m² behind: valence offset −0.21 eV, conduction offset +2.24 eV, dipole −0.22 eV and work of separation 0.36 J/m², with a bare ionisation energy of 5.08 eV for Tl₂O and Sr–Tl nearest across (its joined cell's furthest atom, of O, moved 0.17 Å)", "another pair of endings ties with the first, in this ranking or in the potential's alone, so its values could have come first"], "bonding": "shortest distance across 3.66 Å (Sr–Tl, the film's atom first); contacts within 1.17 times their covalent radii and 0.7 Å of both atoms' shortest: Sr–Tl 9.4 per nm² at 3.66–3.86 Å", "structure": {"cell_A": [[0.0, 6.084, 0.0], [-8.781, -3.042, 0.0], [0.0, 0.0, 53.76]], "symbols": "Tl O Tl Tl O Tl Tl O Tl Tl O Tl Tl O Tl Tl O Tl Tl O Tl Tl O Tl Tl O Tl Tl O Tl Tl O Tl Tl O Tl Tl O Tl Tl O Tl Tl O Tl Tl O Tl Tl O Tl Tl O Tl Tl O Tl Tl O Tl Sr S Sr S Sr S Sr S Sr S Sr S Sr S Sr S Sr S Sr S Sr S Sr S Sr S Sr S Sr S Sr S Sr S Sr S", "substrate_atoms": 60, "positions_from_the_learned_potential_A": [[-5.27, 1.01, 6.6], [-5.27, 3.04, 8.11], [-7.02, 2.03, 9.62], [-5.27, 3.04, 12.96], [-7.02, 2.03, 14.48], [-5.27, 1.01, 15.99], [-7.02, 0.0, 19.34], [-7.02, 2.03, 20.85], [-5.27, 1.01, 22.36], [-7.05, 2.02, 25.67], [-5.34, 1.03, 27.25], [-5.31, 3.05, 28.73], [-1.76, 1.01, 6.6], [-1.76, 3.04, 8.11], [-3.51, 2.03, 9.62], [-1.76, 3.04, 12.96], [-3.51, 2.03, 14.48], [-1.76, 1.01, 15.99], [-3.51, 0.0, 19.34], [-3.51, 2.03, 20.85], [-1.76, 1.01, 22.36], [-3.54, 2.04, 25.73], [-1.75, 1.04, 27.26], [-1.76, 3.06, 28.73], [-3.51, 4.05, 6.6], [-3.52, -0.0, 8.11], [-5.27, -1.01, 9.62], [-3.51, -0.0, 12.96], [-5.27, -1.01, 14.48], [-3.51, 4.06, 15.99], [-5.27, 3.04, 19.34], [-5.27, -1.01, 20.85], [-3.51, 4.06, 22.36], [-5.29, -1.01, 25.7], [-3.54, 4.12, 27.28], [-3.54, 0.02, 28.73], [-7.03, -2.03, 6.6], [-7.03, -0.0, 8.11], [-0.0, 2.03, 9.62], [-7.02, -0.0, 12.96], [-8.78, -1.01, 14.48], [-7.02, -2.03, 15.99], [-8.78, -3.04, 19.34], [-0.0, 2.03, 20.85], [-7.02, -2.03, 22.36], [-0.02, 2.02, 25.67], [-7.07, -2.07, 27.2], [-7.06, -0.01, 28.69], [-0.0, 4.05, 6.6], [-0.01, 6.08, 8.11], [-1.76, 5.07, 9.62], [-0.0, 6.08, 12.96], [-1.76, 5.07, 14.48], [-0.0, 4.06, 15.99], [-1.76, 3.04, 19.34], [-1.76, 5.07, 20.85], [-8.78, 1.01, 22.36], [-1.78, 5.08, 25.71], [-0.02, 4.02, 27.19], [-0.01, 6.07, 28.69], [-3.61, 4.5, 47.11], [-0.68, 4.5, 47.16], [-3.61, 1.46, 44.16], [-3.61, 4.5, 44.15], [-3.61, 4.5, 41.13], [-3.61, 1.46, 41.13], [-3.61, 1.46, 38.1], [-3.61, 4.5, 38.1], [-3.6, 4.5, 35.07], [-3.61, 1.46, 35.09], [-3.6, 1.47, 32.08], [-3.6, 4.49, 32.12], [-0.68, 1.46, 47.11], [-6.53, -1.58, 47.16], [-0.68, 4.51, 44.16], [-0.68, 1.46, 44.15], [-0.68, 1.46, 41.13], [-0.68, 4.5, 41.13], [-0.68, 4.5, 38.1], [-0.68, 1.46, 38.1], [-0.68, 1.46, 35.06], [-0.68, 4.51, 35.08], [-0.67, 4.5, 32.04], [-0.67, 1.47, 32.11], [-6.53, 1.46, 47.11], [-3.61, 1.46, 47.16], [-6.53, -1.58, 44.16], [-6.53, 1.46, 44.15], [-6.54, 1.46, 41.13], [-6.54, -1.58, 41.13], [-6.54, -1.58, 38.1], [-6.54, 1.46, 38.1], [-6.54, 1.46, 35.06], [-6.53, -1.58, 35.08], [-6.53, -1.59, 32.06], [-6.53, 1.47, 32.11]], "relaxed_positions_A": [[-5.27, 1.01, 6.6], [-5.27, 3.04, 8.11], [-7.02, 2.03, 9.62], [-5.27, 3.04, 12.96], [-7.02, 2.03, 14.48], [-5.27, 1.01, 15.99], [-7.02, 0.0, 19.34], [-7.02, 2.03, 20.85], [-5.27, 1.01, 22.36], [-7.04, 2.01, 25.68], [-5.32, 1.03, 27.25], [-5.31, 3.04, 28.74], [-1.76, 1.01, 6.6], [-1.76, 3.04, 8.11], [-3.51, 2.03, 9.62], [-1.76, 3.04, 12.96], [-3.51, 2.03, 14.48], [-1.76, 1.01, 15.99], [-3.51, 0.0, 19.34], [-3.51, 2.03, 20.85], [-1.76, 1.01, 22.36], [-3.52, 2.04, 25.76], [-1.74, 1.04, 27.26], [-1.75, 3.04, 28.75], [-3.51, 4.05, 6.6], [-3.52, -0.0, 8.11], [-5.27, -1.01, 9.62], [-3.51, 0.0, 12.96], [-5.27, -1.01, 14.48], [-3.51, 4.06, 15.99], [-5.27, 3.04, 19.34], [-5.27, -1.01, 20.85], [-3.51, 4.06, 22.36], [-5.28, -1.01, 25.73], [-3.53, 4.13, 27.29], [-3.53, 0.0, 28.76], [-7.03, -2.03, 6.6], [-7.03, -0.0, 8.11], [0.0, 2.03, 9.62], [-7.02, 0.0, 12.96], [-8.78, -1.01, 14.48], [-7.02, -2.03, 15.99], [-8.78, -3.04, 19.34], [0.0, 2.03, 20.85], [-7.02, -2.03, 22.36], [-0.02, 2.02, 25.69], [-7.06, -2.08, 27.18], [-7.06, -0.01, 28.7], [-0.0, 4.05, 6.6], [-0.01, 6.08, 8.11], [-1.76, 5.07, 9.62], [0.0, 6.08, 12.96], [-1.76, 5.07, 14.48], [0.0, 4.06, 15.99], [-1.76, 3.04, 19.34], [-1.76, 5.07, 20.85], [-8.78, 1.01, 22.36], [-1.77, 5.07, 25.73], [0.0, 4.01, 27.19], [0.01, 6.08, 28.71], [-3.61, 4.51, 47.11], [-0.68, 4.51, 47.15], [-3.61, 1.47, 44.16], [-3.6, 4.52, 44.14], [-3.61, 4.51, 41.13], [-3.61, 1.47, 41.13], [-3.61, 1.47, 38.1], [-3.61, 4.51, 38.1], [-3.61, 4.51, 35.08], [-3.61, 1.47, 35.09], [-3.61, 1.48, 32.11], [-3.61, 4.51, 32.09], [-0.68, 1.47, 47.11], [-6.53, -1.57, 47.15], [-0.68, 4.52, 44.16], [-0.68, 1.47, 44.14], [-0.68, 1.47, 41.13], [-0.68, 4.51, 41.13], [-0.68, 4.51, 38.1], [-0.68, 1.47, 38.1], [-0.68, 1.47, 35.08], [-0.68, 4.51, 35.08], [-0.68, 4.52, 32.1], [-0.68, 1.48, 32.09], [-6.53, 1.47, 47.11], [-3.61, 1.47, 47.15], [-6.53, -1.57, 44.16], [-6.53, 1.47, 44.14], [-6.54, 1.47, 41.13], [-6.54, -1.57, 41.13], [-6.54, -1.57, 38.1], [-6.54, 1.47, 38.1], [-6.54, 1.47, 35.08], [-6.54, -1.57, 35.08], [-6.54, -1.57, 32.1], [-6.54, 1.48, 32.09]], "largest_force_eV_per_A": 0.06}, "run_times": ["structure search with the learned potential PET-MAD and D3 (96 atoms): 68 s on 16 vCPUs (Intel Xeon).", "r²SCAN+rVV10 potentials and edges of a bulk crystal in our DFT code, 2 runs (2 to 6 atoms): 4 to 14 s each on 16 vCPUs (AMD EPYC, Intel Xeon).", "HSE06 band edges of a bulk crystal in our DFT code, 2 runs (2 to 6 atoms): 4 to 8 s each on 16 vCPUs (AMD EPYC).", "r²SCAN+rVV10 relaxation of a slab in our DFT code, 5 runs (36 to 96 atoms): 46 to 202 s each on 16 vCPUs (Intel Xeon).", "r²SCAN+rVV10 single point of a slab in our DFT code, 5 runs (36 to 96 atoms): 32 to 267 s each on 16 vCPUs (Intel Xeon)."]}